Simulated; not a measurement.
{"formula": "MnPt12Al3", "space_group": "P4/mmm", "property": "Bader charges", "method": {"name": "r²SCAN, with Bader's analysis of the density", "program": "our DFT code", "known_error": "In our tests on over 100 crystals, our DFT code's and VASP's mean charges of an element differed by 0.01 e in the median, and by about 0.3 e at most, in perchlorates, where our DFT code's match a calculation with all the electrons."}, "notes": ["Sites are numbered by element in the order of the structure's list, and are given only where an element's atoms differ by 0.05 e or more.", "A Bader charge is not an oxidation state: in a salt it's usually smaller, and in an alloy it also counts how the atoms share the space.", "Our own script averages the atoms' charges, and gives any maximum of the density on a bond between two like atoms of a non-metal or metalloid to those atoms.", "Electrons between the atoms, as in an electride, count as an atom's unless the density has a maximum there.", "The values leave out spin–orbit coupling.", "The remaining notes are on the crystal's structure and ground state.", "r²SCAN can give a metal moments that are too large, or that the real one lacks, and can choose the wrong order."], "caution": "The crystal's structure or ground state is in some doubt; see the notes after the results.", "structure": {"cell": {"a": 3.897, "c": 15.564}, "sites": [["Mn", "1a", 0, 0, 0], ["Pt", "1c", 0.5, 0.5, 0], ["Pt", "1d", 0.5, 0.5, 0.5], ["Pt", "2h", 0.5, 0.5, 0.2512], ["Pt", "4i", 0, 0.5, 0.1268], ["Pt", "4i", 0, 0.5, 0.3753], ["Al", "1b", 0, 0, 0.5], ["Al", "2g", 0, 0, 0.2503]], "relaxed_in": "r²SCAN", "starting_structure": "a guess, made by putting other elements into a known structure and scaling its cell"}, "values": {"mean_charges_e": {"Mn": 1.12, "Pt": -0.64, "Al": 2.17}, "charges_of_unlike_sites_e": {"Pt1": -0.4, "Pt2": -0.71, "Pt3": -0.7, "Pt4": -0.56, "Pt5": -0.72}, "mean_basin_volumes_Å3": {"Mn": 9.6, "Pt": 17.6, "Al": 5.1}}, "ground_state": {"method": "r²SCAN", "program": "our DFT code", "energy_above_hull_meV_per_atom": 17, "magnetic_order": "antiferromagnetic", "kind_of_order_is_decided_in_this_method": false}, "notes_on_the_results": {"notes": ["The remaining notes are on the crystal's structure and ground state.", "The magnetic order is undecided, since the lowest states are too close to rank with confidence."]}, "run_times": {"this_property": ["Our DFT code, r²SCAN single point with Bader charges (32 atoms, 576 k-points, spin-polarised): 96 s on 16 vCPUs (AMD EPYC)."]}}